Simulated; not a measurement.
{"material": "C2/c Y₂GeO₅(10-1) on P-4m2 HgCdTe₂(001) [zincblende (100)]", "family": "junctions of semiconductors and insulators", "design": {"substrate": "HgCdTe2", "film": "Y2GeO5", "fit": 1}, "method": "One abrupt interface between two stoichiometric slabs in vacuum, at 0 K, with the film strained to the substrate. Indices are on the axes of each space group's standard setting. Each crystal was relaxed beforehand in r²SCAN+rVV10 in VASP. The learned potential PET-MAD ranked its faces and endings, and with D3 chose the arrangement, and but for magnetic metals and some other magnets set the film's thinning and inner displacements and each slab's far face, which DFT holds as they are. r²SCAN+rVV10 in our DFT code (PAW, 480 eV, dipole correction) relaxed up to 6 Å on each side of the interface, and the same atoms of each slab alone, for up to three pairs of endings. The values are those of the pair with the highest work of separation less the cost of its two cuts, which is the potential's less what the bare slabs gain in DFT. Band edges are those of the unstrained bulk crystals in HSE06, plus any spin–orbit shift from r²SCAN in VASP, lined up by the atoms' potentials in each slab's middle, and followed to the interface along any field there.", "check_against_measurements": {"summary": "The valence offsets were compared with published measurements on 103 pairs, whatever face was measured, and the conduction offsets on 40, many of them derived from measured gaps. They were 0.91 and 0.93 eV off (root mean square). Half of the valence offsets were within 0.38 eV, but 19 missed by over 1 eV, and the worst by 3.9 eV. Sorted afterwards, those with a face that is said to be made neutral by a partly filled plane, or with a warning of a field, did no better than predicting no change, and those with a gap of over 6 eV were about 1.2 eV off. The work and the dipole are unchecked. About a fifth of the library was added after this comparison: most of its magnets, ordered alloys and semimetals, every crystal of over 24 atoms, and those with Pr, Nd or a noble gas.", "properties": {"valence offset": {"bar": "missed, with a mean error in a change of 0.92 eV, against a bar of 0.35 and 1.76 for predicting no change", "least_change_taken_as_resolved": "0.95 eV"}, "conduction offset": {"bar": "missed, with a mean error in a change of 0.70 eV, against a bar of 0.35 and 1.42 for predicting no change", "least_change_taken_as_resolved": "0.95 eV"}}}, "warnings": ["Spin–orbit coupling may close or invert HgCdTe₂'s gap, which these edges don't allow for, so they may be out by a few tenths of an eV.", "Under this face, HgCdTe₂'s ordered cell has planes with unlike shares of Hg and Cd, where a random alloy's are alike. So its bare levels and the values belong to this ordering and ending, and needn't be the alloy's.", "HgCdTe₂ is a small ordered cell, which stands for a crystal whose mixed atoms are usually disordered. Its gap and band edges may differ from a random one's by a few tenths of an eV.", "Only those faces of Y₂GeO₅ that have small cells were tried, so it may have one of lower energy.", "Nothing tests how far the two crystals would react in time, or whether this interface could be grown. Other faces, endings or oxygen contents can give very different values."], "caution": "Some of these results are doubtful; see the notes after them.", "substrate": {"formula": "HgCdTe2", "space_group": "P-4m2", "lattice_lengths_A": [4.609, 4.609, 6.555], "face": "(001)", "cells_in_the_ending": 2, "outer_planes_before_relaxing": "Hg, Te₂ at 1.6 Å", "on_the_relaxed_bare_face": "each element's outermost atom lies at a depth of 0.0 Å for Hg, 0.1 Å for Te and 1.8 Å for Cd", "hse06_gap_eV": 0.43, "r2scan_rvv10_gap_without_spin_orbit_coupling_eV": 0.29, "spin_orbit_coupling_included": true, "bare_ionisation_energy_eV": 5.08, "bare_electron_affinity_eV": 4.64}, "film": {"formula": "Y2GeO5", "space_group": "C2/c", "lattice_lengths_A": [14.874, 6.804, 10.409], "face": "(10-1)", "cells_in_the_ending": 1, "outer_planes_before_relaxing": "O₂, Y₂O₂ at 0.4 Å, Ge₂O₂ at 1.0 Å, Y₂O₂ at 1.9 Å", "on_the_relaxed_bare_face": "each element's outermost atom lies at a depth of 0.0 Å for O, 0.6 Å for Y and 0.9 Å for Ge", "note": "The lattice lengths are the unstrained crystal's, and the bare levels the strained film's.", "hse06_gap_eV": 5.86, "r2scan_rvv10_gap_without_spin_orbit_coupling_eV": 4.73, "spin_orbit_coupling_included": true, "bare_ionisation_energy_eV": 7.45, "bare_electron_affinity_eV": 1.59}, "fit": "1 cell of Y₂GeO₅(10-1) on 4 of HgCdTe₂(001), with [010] along [110], in 85.0 Å² and 192 atoms; the film is strained by +1.2% and −4.2% in the plane and +0.8% along its normal", "values": {"valence_offset_eV": -2.47, "conduction_offset_eV": 2.96, "work_of_separation_J_per_m2": 0.48, "shortest_distance_across_A": 2.48, "interface_dipole_eV": -0.1, "alignment": "straddling (type I), with the lower conduction edge in HgCdTe₂ and the higher valence edge in HgCdTe₂"}, "standard_errors": {}, "definitions": {"valence_offset_eV": "The film's valence edge less the substrate's.", "conduction_offset_eV": "The film's conduction edge less the substrate's.", "work_of_separation_J_per_m2": "The energy to part the interface into two relaxed slabs, with the film still strained.", "shortest_distance_across_A": "The shortest distance between an atom of the substrate and one of the film.", "interface_dipole_eV": "How far joining raises the film's levels against the substrate's, from where a common vacuum level puts them."}, "search": ["the learned potential PET-MAD, with D3's dispersion, relaxed 32 placings, and has a work of separation of 0.48 J/m² for this one", "HgCdTe₂(001) is made neutral by a partly filled outer plane, and ends, before relaxing and in 2 cells of its face, in Hg, Te₂ at 1.6 Å", "Y₂GeO₅ ends, before relaxing and in one cell of its face, in O₂, Y₂O₂ at 0.4 Å, Ge₂O₂ at 1.0 Å, Y₂O₂ at 1.9 Å", "HgCdTe₂'s indices are on its ordered cell's axes, and its (001) is the (100) face of its parent zincblende"], "other_endings": [], "bonding": "shortest distance across 2.48 Å (O–Hg, the film's atom first); contacts within 1.17 times their covalent radii and 0.7 Å of both atoms' shortest: Y–Te 3.5 per nm² at 3.19–3.75 Å, Y–Hg 1.2 per nm² at 3.53 Å", "structure": {"cell_A": [[4.609, 4.609, 0.0], [-9.218, 9.218, 0.0], [0.0, 0.0, 60.48]], "symbols": "Hg Te Te Cd Cd Te Te Hg Hg Te Te Cd Cd Te Te Hg Hg Te Te Cd Cd Te Te Hg Hg Te Te Cd Cd Te Te Hg Hg Te Te Cd Cd Te Te Hg Hg Te Te Cd Cd Te Te Hg Hg Te Te Cd Cd Te Te Hg Hg Te Te Cd Cd Te Te Hg O O O O Y Y O O Ge Ge Y Y O O O O O O O O Y Y Ge Ge O O Y Y O O O O O O O O Y Y O O Ge Ge Y Y O O O O O O O O Y Y Ge Ge O O Y Y O O O O O O O O Y Y O O Ge Ge Y Y O O O O O O O O Y Y Ge Ge O O Y Y O O O O O O O O Y Y O O Ge Ge Y Y O O O O O O O O Y Y Ge Ge O O Y Y O O O O", "substrate_atoms": 64, "positions_from_the_learned_potential_A": [[0.0, 0.0, 7.69], [0.0, 6.58, 7.8], [-0.0, 2.63, 7.81], [-6.91, 11.51, 9.5], [2.3, 6.9, 9.5], [2.32, 4.6, 11.13], [-2.32, 4.6, 11.13], [0.0, 0.0, 12.78], [0.0, 4.61, 12.78], [-0.0, 6.91, 14.43], [0.0, 2.3, 14.43], [2.3, 2.3, 16.06], [2.3, 6.91, 16.06], [2.3, 4.61, 17.69], [-2.3, 4.61, 17.69], [0.0, 0.0, 19.33], [0.0, 4.61, 19.33], [-0.0, 6.91, 20.98], [0.0, 2.3, 20.98], [2.3, 2.3, 22.61], [2.3, 6.91, 22.61], [2.3, 4.61, 24.24], [-2.3, 4.61, 24.24], [0.0, 0.0, 25.89], [0.0, 4.61, 25.89], [-0.03, 6.89, 27.55], [-0.13, 2.31, 27.54], [-7.01, 11.37, 29.05], [2.2, 6.93, 29.27], [2.57, 4.49, 30.65], [-2.65, 4.52, 31.11], [-0.01, 4.36, 31.54], [-4.61, 4.61, 7.69], [-4.61, 11.19, 7.8], [-4.61, 7.24, 7.81], [-2.3, 6.91, 9.5], [-2.31, 11.51, 9.5], [-2.29, 9.21, 11.13], [-6.93, 9.21, 11.13], [-4.61, 4.61, 12.78], [-4.61, 9.22, 12.78], [-4.61, 11.52, 14.43], [-4.61, 6.91, 14.43], [-2.3, 6.91, 16.06], [-2.3, 11.52, 16.06], [-2.3, 9.22, 17.69], [-6.91, 9.22, 17.69], [-4.61, 4.61, 19.33], [-4.61, 9.22, 19.33], [-4.61, 11.52, 20.98], [-4.61, 6.91, 20.98], [-2.3, 6.91, 22.61], [-2.3, 11.52, 22.61], [-2.3, 9.22, 24.24], [-6.91, 9.22, 24.24], [-4.61, 4.61, 25.89], [-4.61, 9.22, 25.89], [-4.64, 11.52, 27.52], [-4.53, 6.93, 27.54], [-2.27, 6.64, 29.26], [-6.89, 7.05, 29.06], [-1.84, 9.24, 30.55], [-7.1, 9.22, 30.91], [-4.48, 9.23, 30.83], [-0.17, 2.76, 52.79], [-4.51, 7.64, 52.79], [-8.45, 8.99, 52.58], [-1.53, 6.69, 52.57], [-1.56, 4.33, 52.19], [-6.09, 9.02, 52.19], [-4.79, 10.69, 51.94], [1.38, 7.64, 51.95], [0.34, 1.36, 51.93], [-3.11, 7.12, 51.92], [-0.43, 8.68, 51.18], [-5.82, 12.5, 51.18], [-7.34, 10.83, 51.06], [-3.37, 5.59, 51.06], [-2.62, 8.25, 50.65], [-0.78, 0.86, 50.65], [-1.56, 10.73, 50.63], [1.34, 4.42, 50.64], [-1.33, 3.72, 50.06], [-5.47, 8.8, 50.06], [-3.67, 10.16, 50.11], [1.92, 6.52, 50.11], [0.24, 4.07, 49.32], [-5.82, 7.23, 49.32], [0.51, 8.23, 49.29], [-5.39, 11.57, 49.29], [-7.21, 10.14, 48.83], [-2.68, 5.45, 48.83], [-0.33, 5.62, 48.71], [-7.38, 7.78, 48.72], [0.87, 2.89, 48.25], [-4.65, 6.6, 48.24], [-3.36, 9.92, 47.83], [2.15, 6.21, 47.84], [-2.11, 7.25, 47.49], [0.23, 0.38, 47.47], [-4.5, 11.89, 47.29], [0.17, 7.34, 47.29], [-3.08, 4.57, 46.83], [-6.32, 10.53, 46.84], [-2.68, 8.74, 46.77], [3.32, 5.52, 46.78], [1.19, 2.66, 46.02], [-4.43, 6.26, 46.01], [-1.19, 9.13, 45.93], [2.92, 4.04, 45.94], [-0.89, 2.01, 45.47], [-3.78, 8.35, 45.47], [-0.0, 4.58, 45.5], [-6.33, 7.46, 45.49], [-4.32, 11.29, 45.04], [0.79, 7.16, 45.04], [-2.09, 3.93, 44.95], [-5.68, 9.55, 44.95], [-2.83, 11.68, 44.19], [0.39, 5.68, 44.19], [-7.04, 11.24, 44.14], [-3.8, 5.28, 44.13], [-1.01, 8.53, 43.68], [3.53, 3.86, 43.68], [-8.01, 8.56, 43.47], [-1.14, 6.22, 43.5], [-2.15, 10.52, 43.12], [1.56, 5.03, 43.11], [-1.79, 3.72, 42.71], [-5.51, 9.21, 42.71], [-0.54, 1.07, 42.35], [-2.81, 8.02, 42.32], [-2.93, 5.72, 42.15], [-7.48, 10.39, 42.15], [-6.12, 12.22, 41.69], [-0.14, 8.96, 41.69], [-1.11, 2.56, 41.63], [-4.33, 8.56, 41.63], [-1.85, 10.31, 40.88], [1.75, 4.69, 40.87], [0.38, 2.95, 40.79], [-4.73, 7.08, 40.8], [-3.93, 9.66, 40.33], [2.39, 6.78, 40.33], [-3.05, 12.23, 40.35], [-0.15, 5.9, 40.35], [-2.75, 5.11, 39.9], [-6.86, 10.2, 39.89], [-5.13, 11.58, 39.81], [0.49, 7.98, 39.81], [-1.26, 5.51, 39.05], [-7.26, 8.72, 39.05], [-0.86, 9.68, 38.99], [2.38, 3.71, 38.99], [0.56, 2.35, 38.53], [-4.12, 6.9, 38.53], [-1.8, 7.05, 38.41], [-8.81, 9.26, 38.42], [-0.59, 4.32, 37.99], [-6.09, 8.03, 37.99], [-4.81, 11.36, 37.58], [0.72, 7.68, 37.57], [-3.63, 8.62, 37.09], [-1.16, 1.86, 37.1], [3.27, 4.1, 37.01], [-1.26, 8.81, 37.0], [-4.44, 6.0, 36.54], [1.45, 2.67, 36.53], [-4.16, 10.19, 36.49], [1.88, 7.01, 36.5], [-0.27, 4.06, 35.73], [-5.82, 7.72, 35.73], [-2.58, 10.54, 35.78], [1.51, 5.42, 35.82], [-2.36, 3.4, 35.11], [-5.27, 9.85, 35.17], [-1.34, 5.97, 35.3], [-7.75, 8.77, 35.29], [3.38, 3.48, 34.76], [-0.59, 8.65, 34.76], [-3.51, 5.55, 34.59], [-7.31, 10.96, 34.62], [-4.25, 12.94, 33.99], [-0.9, 7.08, 33.99], [0.83, 3.62, 33.85], [-5.32, 6.63, 33.89], [-2.35, 9.93, 33.62], [2.23, 5.31, 33.69], [0.0, 0.78, 33.46], [-2.53, 7.46, 33.43], [-3.77, 11.55, 33.09], [0.43, 6.49, 33.06]], "relaxed_positions_A": [[0.0, 0.0, 7.69], [0.0, 6.58, 7.8], [-0.0, 2.63, 7.81], [-6.91, 11.51, 9.5], [2.3, 6.9, 9.5], [2.32, 4.6, 11.13], [-2.32, 4.6, 11.13], [0.0, 0.0, 12.78], [0.0, 4.61, 12.78], [0.0, 6.91, 14.43], [0.0, 2.3, 14.43], [2.3, 2.3, 16.06], [2.3, 6.91, 16.06], [2.3, 4.61, 17.69], [-2.3, 4.61, 17.69], [0.0, 0.0, 19.33], [0.0, 4.61, 19.33], [0.0, 6.91, 20.98], [0.0, 2.3, 20.98], [2.3, 2.3, 22.61], [2.3, 6.91, 22.61], [2.3, 4.61, 24.24], [-2.3, 4.61, 24.24], [0.0, 0.0, 25.89], [0.0, 4.61, 25.89], [-0.03, 6.88, 27.54], [-0.12, 2.31, 27.53], [-7.0, 11.38, 29.06], [2.2, 6.91, 29.26], [2.55, 4.48, 30.66], [-2.64, 4.51, 31.09], [-0.02, 4.33, 31.62], [-4.61, 4.61, 7.69], [-4.61, 11.19, 7.8], [-4.61, 7.24, 7.81], [-2.3, 6.91, 9.5], [-2.31, 11.51, 9.5], [-2.29, 9.21, 11.13], [-6.93, 9.21, 11.13], [-4.61, 4.61, 12.78], [-4.61, 9.22, 12.78], [-4.61, 11.52, 14.43], [-4.61, 6.91, 14.43], [-2.3, 6.91, 16.06], [-2.3, 11.52, 16.06], [-2.3, 9.22, 17.69], [-6.91, 9.22, 17.69], [-4.61, 4.61, 19.33], [-4.61, 9.22, 19.33], [-4.61, 11.52, 20.98], [-4.61, 6.91, 20.98], [-2.3, 6.91, 22.61], [-2.3, 11.52, 22.61], [-2.3, 9.22, 24.24], [-6.91, 9.22, 24.24], [-4.61, 4.61, 25.89], [-4.61, 9.22, 25.89], [-4.63, 11.51, 27.51], [-4.53, 6.93, 27.53], [-2.26, 6.65, 29.27], [-6.89, 7.03, 29.07], [-1.86, 9.23, 30.55], [-7.13, 9.23, 30.89], [-4.5, 9.25, 30.89], [-0.17, 2.76, 52.78], [-4.52, 7.64, 52.78], [-8.45, 9.0, 52.57], [-1.53, 6.69, 52.56], [-1.56, 4.34, 52.18], [-6.09, 9.03, 52.18], [-4.79, 10.69, 51.93], [1.38, 7.65, 51.94], [0.34, 1.36, 51.92], [-3.12, 7.13, 51.91], [-0.43, 8.68, 51.17], [-5.83, 12.51, 51.17], [-7.34, 10.83, 51.05], [-3.37, 5.59, 51.05], [-2.62, 8.25, 50.64], [-0.78, 0.87, 50.64], [-1.56, 10.74, 50.62], [1.34, 4.42, 50.63], [-1.33, 3.72, 50.05], [-5.48, 8.8, 50.05], [-3.67, 10.16, 50.1], [1.92, 6.53, 50.1], [0.23, 4.07, 49.31], [-5.82, 7.23, 49.31], [0.51, 8.24, 49.28], [-5.39, 11.57, 49.28], [-7.21, 10.15, 48.82], [-2.68, 5.45, 48.82], [-0.33, 5.62, 48.7], [-7.39, 7.78, 48.71], [0.87, 2.9, 48.24], [-4.65, 6.6, 48.23], [-3.36, 9.92, 47.82], [2.15, 6.21, 47.83], [-2.11, 7.25, 47.48], [0.23, 0.38, 47.46], [-4.5, 11.9, 47.28], [0.17, 7.35, 47.28], [-3.08, 4.57, 46.82], [-6.32, 10.53, 46.83], [-2.68, 8.74, 46.76], [3.32, 5.53, 46.77], [1.19, 2.66, 46.01], [-4.43, 6.26, 46.0], [-1.19, 9.13, 45.92], [2.92, 4.04, 45.93], [-0.9, 2.02, 45.46], [-3.79, 8.35, 45.46], [-0.01, 4.58, 45.49], [-6.33, 7.47, 45.48], [-4.32, 11.29, 45.03], [0.79, 7.17, 45.02], [-2.09, 3.94, 44.94], [-5.69, 9.55, 44.94], [-2.83, 11.69, 44.18], [0.39, 5.68, 44.18], [-7.04, 11.25, 44.12], [-3.8, 5.28, 44.12], [-1.01, 8.53, 43.67], [3.53, 3.86, 43.67], [-8.01, 8.56, 43.46], [-1.14, 6.22, 43.49], [-2.15, 10.52, 43.11], [1.56, 5.03, 43.1], [-1.79, 3.73, 42.69], [-5.51, 9.22, 42.7], [-0.54, 1.07, 42.34], [-2.81, 8.03, 42.31], [-2.93, 5.72, 42.14], [-7.48, 10.39, 42.14], [-6.12, 12.22, 41.68], [-0.15, 8.96, 41.68], [-1.11, 2.56, 41.62], [-4.33, 8.57, 41.62], [-1.85, 10.31, 40.87], [1.75, 4.7, 40.86], [0.38, 2.96, 40.78], [-4.73, 7.08, 40.79], [-3.94, 9.67, 40.32], [2.39, 6.78, 40.32], [-3.05, 12.23, 40.34], [-0.15, 5.9, 40.34], [-2.75, 5.11, 39.89], [-6.86, 10.21, 39.88], [-5.13, 11.59, 39.8], [0.49, 7.99, 39.8], [-1.26, 5.51, 39.04], [-7.26, 8.72, 39.04], [-0.86, 9.68, 38.98], [2.38, 3.71, 38.98], [0.56, 2.35, 38.52], [-4.12, 6.9, 38.52], [-1.8, 7.05, 38.39], [-8.81, 9.27, 38.4], [-0.59, 4.32, 37.98], [-6.09, 8.04, 37.99], [-4.82, 11.36, 37.57], [0.73, 7.71, 37.56], [-3.63, 8.62, 37.08], [-1.16, 1.86, 37.09], [3.26, 4.11, 37.01], [-1.26, 8.82, 36.99], [-4.43, 6.0, 36.52], [1.45, 2.66, 36.51], [-4.16, 10.2, 36.49], [1.88, 7.0, 36.5], [-0.28, 4.04, 35.71], [-5.8, 7.73, 35.72], [-2.57, 10.55, 35.8], [1.51, 5.4, 35.85], [-2.36, 3.35, 35.07], [-5.24, 9.86, 35.16], [-1.35, 5.94, 35.26], [-7.72, 8.78, 35.24], [3.39, 3.5, 34.77], [-0.59, 8.63, 34.76], [-3.52, 5.54, 34.59], [-7.29, 10.97, 34.61], [-4.26, 12.96, 33.97], [-0.91, 7.08, 33.98], [0.85, 3.64, 33.83], [-5.33, 6.61, 33.88], [-2.38, 9.94, 33.63], [2.24, 5.37, 33.72], [-0.02, 0.81, 33.47], [-2.54, 7.48, 33.43], [-3.78, 11.56, 33.07], [0.42, 6.49, 33.04]], "largest_force_eV_per_A": 0.034}, "notes_on_the_results": {"known_limit": "Our DFT code often warns that a k-mesh, which is shifted off Γ, lacks the crystal's symmetry. For 107 bulk crystals with that warning, the HSE06 gaps were within 0.1 eV of VASP's. Its effect on the slabs is untested. ", "warnings": ["HgCdTe₂'s bare levels, and so the dipole, are those of its partly filled plane, and may be far from a real surface's. So may the line-up, where the crystals hardly bond.", "The joined cell has rearranged, moving an atom of Hg in HgCdTe₂ by 1.6 Å, and another search could end elsewhere.", "Alone, the slab of HgCdTe₂ has rearranged, moving an atom of Hg by 1.5 Å. Its bare levels are that slab's, and the work is measured against it."]}, "run_times": ["structure search with the learned potential PET-MAD and D3 (192 atoms): 706 s on 16 vCPUs (AMD EPYC).", "r²SCAN+rVV10 potentials and edges of a bulk crystal in our DFT code, 2 runs (4 to 32 atoms): 4 to 24 s each on 16 vCPUs (AMD EPYC, Intel Xeon).", "HSE06 band edges of a bulk crystal in our DFT code (4 atoms): 8 s on 16 vCPUs (AMD EPYC).", "HSE06 band edges of a bulk crystal in our DFT code (32 atoms): 8 s on 60 vCPUs (AMD EPYC).", "r²SCAN+rVV10 relaxation of a slab in our DFT code, 3 runs (64 to 192 atoms): 90 to 1,499 s each on 16 vCPUs (Intel Xeon).", "r²SCAN+rVV10 single point of a slab in our DFT code, 3 runs (64 to 192 atoms): 88 to 676 s each on 16 vCPUs (Intel Xeon)."]}